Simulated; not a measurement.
{"material": "Pm-3m CuAu₃(110) on R-3c AlF₃(10-14)", "family": "metals on semiconductors and insulators", "design": {"substrate": "AlF3", "film": "CuAu3", "fit": 1}, "method": "One abrupt interface between two stoichiometric slabs in vacuum, at 0 K, with the film strained to the substrate. Indices are on the axes of each space group's standard setting. Each crystal was relaxed beforehand in r²SCAN+rVV10 in VASP. The learned potential PET-MAD ranked its faces and endings, and with D3 chose the arrangement, and but for magnetic metals and some other magnets set the film's thinning and inner displacements and each slab's far face, which DFT holds as they are. r²SCAN+rVV10 in our DFT code (PAW, 480 eV, dipole correction) relaxed up to 6 Å on each side of the interface, and the same atoms of each slab alone, for up to three pairs of endings. The values are those of the pair with the highest work of separation less the cost of its two cuts, which is the potential's less what the bare slabs gain in DFT. Band edges are those of the unstrained bulk crystals in HSE06, plus any spin–orbit shift from r²SCAN in VASP, lined up by the atoms' potentials in each slab's middle, and followed to the interface along any field there.", "check_against_measurements": {"summary": "The barriers were compared with published measurements on 249 pairs, whatever face was measured and with a pair's two barriers related by its measured gap, and were 0.45 eV off for electrons and 0.53 for holes (root mean square), with the largest misses on wide gaps. Their differences between two substrates under one metal beat predicting none, though for electrons only narrowly without the gaps of over 5 eV, but those between two metals on one substrate didn't: they were 0.44 eV off against 0.38, though 70% of those measured at 0.2 eV or more had the right sign. The works were compared with those of 62 pairs, mostly from liquid drops on ceramics or glass and then raised by 28% (the median by which the solid metals' calculated surface energies exceed their liquids' measured surface tensions), and were 0.76 J/m² too high on average, most of all on nitrides, SiC and diamond, and their differences were worse than predicting none (1.04 against 0.54 J/m²). The dipole is unchecked. Where two metals' barriers were calculated to differ by 0.65 eV or more, the measured difference was typically a third of that, so a ranking of metals is the calculation's, and may not hold in real contacts. The 25 electron barriers that were calculated at 0.6 eV or less, with 1.5 eV or more for holes, were 0.5 eV too low on average. About a fifth of the library was added after this comparison: most of its magnets, ordered alloys and semimetals, every crystal of over 24 atoms, and those with Pr, Nd or a noble gas. Eleven electron barriers with those metals, seven of them Cr's, were then 0.77 eV off, or 0.43 without Cr on BN, which was 2.2 eV too low. Three more were stopped unfinished.", "properties": {"electron barrier": {"bar": "missed, with an error in a change of substrate of 0.63 eV, against a bar of 0.40 and 1.31 for predicting no change", "least_change_taken_as_resolved": "0.65 eV"}, "hole barrier": {"bar": "missed, with an error in a change of substrate of 0.80 eV, against a bar of 0.40 and 1.71 for predicting no change", "least_change_taken_as_resolved": "0.8 eV"}}, "failed": {"a barrier's change between two metals on one substrate": "an error of 0.44 eV, against a bar of 0.40 and 0.38 for predicting no change", "work of separation": "an error in a change of 1.04 J/m², against a bar of 0.45 and 0.54 for predicting no change"}}, "known_limit": "Against measurements of liquid metals on crystals with a gap, this method's works of separation did worse than predicting no change. They are those of ideal, clean faces, and can be many times the measured ones, above all on diamond, SiC and nitrides. Our DFT code often warns that a k-mesh, which is shifted off Γ, lacks the crystal's symmetry. For 107 bulk crystals with that warning, the HSE06 gaps were within 0.1 eV of VASP's. Its effect on the slabs is untested.", "warnings": ["Nothing tests how far the two crystals would react in time, or whether this interface could be grown. Other faces, endings or oxygen contents can give very different values."], "caution": "Some of these results are doubtful; see the notes after them.", "substrate": {"formula": "AlF3", "space_group": "R-3c", "lattice_lengths_A": [4.795, 4.795, 12.48], "face": "(10-14)", "cells_in_the_ending": 1, "outer_planes_before_relaxing": "F₂, Al₂F₂ at 1.0 Å, F₂ at 2.0 Å, F₂ at 2.5 Å", "on_the_relaxed_bare_face": "each element's outermost atom lies at a depth of 0.0 Å for F and 1.5 Å for Al", "hse06_gap_eV": 10.75, "r2scan_rvv10_gap_without_spin_orbit_coupling_eV": 9.22, "spin_orbit_coupling_included": false, "bare_ionisation_energy_eV": 14.08, "bare_electron_affinity_eV": 3.34}, "film": {"formula": "CuAu3", "space_group": "Pm-3m", "lattice_lengths_A": [3.999, 3.999, 3.999], "face": "(110)", "cells_in_the_ending": 1, "outer_planes_before_relaxing": "CuAu, Au₂ at 1.4 Å, CuAu at 2.8 Å", "on_the_relaxed_bare_face": "each element's outermost atom lies at a depth of 0.0 Å for Au and 0.2 Å for Cu", "note": "The lattice lengths are the unstrained crystal's, and the bare levels the strained film's.", "bare_work_function_eV": 4.76}, "fit": "3 cells of CuAu₃(110) on 2 of AlF₃(10-14), with [1-11] along [20-2-1], in 66.4 Å² and 188 atoms; the film is strained by +0.0% and −2.1% in the plane and +1.8% along its normal", "values": {"electron_barrier_eV": 2.97, "hole_barrier_eV": 7.78, "work_of_separation_J_per_m2": 0.46, "shortest_distance_across_A": 1.95, "interface_dipole_eV": -1.55}, "standard_errors": {"work_of_separation_J_per_m2": 0.01, "electron_barrier_eV": 0.07, "hole_barrier_eV": 0.07, "interface_dipole_eV": 0.06, "shortest_distance_across_A": 0.02}, "definitions": {"electron_barrier_eV": "The substrate's conduction edge less the Fermi level.", "hole_barrier_eV": "The Fermi level less the substrate's valence edge.", "work_of_separation_J_per_m2": "The energy to part the interface into two relaxed slabs, with the film still strained.", "shortest_distance_across_A": "The shortest distance between an atom of the substrate and one of the film.", "interface_dipole_eV": "How far joining raises the film's levels against the substrate's, from where a common vacuum level puts them.", "standard_errors": "Rough allowances for tied endings, a field in a slab, charge in r²SCAN's bands or a semimetal's gap on the k-mesh. They aren't statistical, and leave out the method's own error."}, "search": ["the learned potential PET-MAD, with D3's dispersion, relaxed 128 placings of 9 pairs of endings, and has a work of separation of 0.56 J/m² for this one", "AlF₃ ends, before relaxing and in one cell of its face, in F₂, Al₂F₂ at 1.0 Å, F₂ at 2.0 Å, F₂ at 2.5 Å", "CuAu₃ ends, before relaxing and in one cell of its face, in CuAu, Au₂ at 1.4 Å, CuAu at 2.8 Å"], "other_endings": ["in the same DFT with AlF₃ ending in F₂, Al₂F₂ at 1.5 Å, F₂ at 2.5 Å, F₂ at 3.0 Å, which ranks 0.00 J/m² behind: electron barrier 3.12 eV, hole barrier 7.63 eV, dipole −1.67 eV and work of separation 0.47 J/m², with a bare ionisation energy of 14.06 eV for AlF₃ and Cu–F nearest across (its joined cell's furthest atom, of F, moved 2.72 Å; less sure, for a rearranged joined cell and a rearranged bare slab)", "in the same DFT with AlF₃ ending in F, F at 0.5 Å, Al₂F₂ at 1.5 Å, F₂ at 2.5 Å (the cut goes through a plane of F₂, and leaves it partly filled, with F), which ranks 0.02 J/m² behind: electron barrier 3.04 eV, hole barrier 7.70 eV, dipole −1.58 eV and work of separation 0.47 J/m², with a bare ionisation energy of 14.04 eV for AlF₃ and Cu–F nearest across (its joined cell's furthest atom, of F, moved 2.50 Å; less sure, for a rearranged joined cell and a rearranged bare slab)", "another pair of endings ties with the first, in this ranking or in the potential's alone, so its values could have come first"], "bonding": "shortest distance across 1.95 Å (Cu–F, the film's atom first); contacts within 1.17 times their covalent radii and 0.7 Å of both atoms' shortest: Cu–F 1.5 per nm² at 1.95 Å, Au–Al 1.5 per nm² at 2.67 Å", "structure": {"cell_A": [[0.0, 6.925, 0.0], [-9.59, 0.0, 0.0], [0.0, 0.0, 48.0]], "symbols": "F F Al Al F F F F F F Al Al F F F F F F Al Al F F F F F F Al Al F F F F F F Al Al F F F F F F Al Al F F F F F F Al Al F F F F F F Al Al F F F F F F Al Al F F F F F F Al Al F F F F F F Al Al F F F F F F Al Al F F F F F F Al Al F F F F F F Al Al F F F F F F Al Al F F F F F F Al Al F F F F Au Au Cu Au Au Au Cu Au Au Au Cu Au Au Au Cu Au Au Au Cu Au Au Au Cu Au Au Au Cu Au Au Au Cu Au Au Au Cu Au Au Au Cu Au Au Au Cu Au Au Au Cu Au Au Au Cu Au Au Au Cu Au Au Au Cu Au", "substrate_atoms": 128, "positions_from_the_learned_potential_A": [[-1.68, 4.71, 6.65], [-3.16, 1.26, 6.68], [-2.44, 1.04, 8.14], [-2.36, 4.5, 8.14], [-1.9, 2.76, 8.24], [-2.89, 6.22, 8.24], [-3.87, 4.08, 9.0], [-0.92, 0.62, 9.0], [-3.39, 1.33, 9.61], [-1.4, 4.8, 9.6], [-9.57, 4.33, 10.57], [-0.02, 0.87, 10.57], [-4.29, 6.07, 10.59], [-0.5, 2.61, 10.59], [-1.47, 0.45, 11.54], [-3.32, 3.91, 11.54], [-0.93, 4.59, 12.08], [-3.86, 1.13, 12.09], [-2.4, 0.71, 13.06], [-2.4, 4.18, 13.06], [-1.91, 2.44, 13.06], [-2.88, 5.91, 13.06], [-3.84, 3.77, 14.06], [-0.96, 0.31, 14.06], [-3.35, 0.98, 14.56], [-1.44, 4.44, 14.56], [0.0, 4.03, 15.56], [-0.0, 0.57, 15.56], [-4.31, 5.76, 15.56], [-0.48, 2.3, 15.56], [-1.44, 0.16, 16.55], [-3.35, 3.63, 16.55], [-0.96, 4.3, 17.06], [-3.84, 0.83, 17.06], [-2.4, 0.43, 18.05], [-2.4, 3.89, 18.05], [-1.91, 2.16, 18.05], [-2.88, 5.62, 18.05], [-3.84, 3.48, 19.05], [-0.96, 0.02, 19.05], [-3.35, 0.69, 19.55], [-1.44, 4.15, 19.55], [0.0, 3.75, 20.55], [-0.0, 0.29, 20.55], [-4.31, 5.48, 20.55], [-0.48, 2.02, 20.55], [-1.45, 6.8, 21.59], [-3.32, 3.32, 21.51], [-0.93, 4.01, 22.1], [-3.89, 0.56, 22.1], [-2.47, 0.13, 23.07], [-2.41, 3.58, 23.0], [-1.93, 1.85, 23.08], [-2.94, 5.31, 23.06], [-3.88, 3.09, 23.95], [-1.04, 6.61, 24.09], [-3.4, 0.36, 24.68], [-1.56, 3.86, 24.6], [-0.05, 3.42, 25.39], [-4.91, 6.84, 25.64], [-4.31, 5.12, 25.59], [-0.68, 1.7, 25.42], [-9.0, 0.24, 26.98], [-3.45, 3.05, 26.6], [-6.47, 4.71, 6.65], [-7.95, 1.26, 6.68], [-7.24, 1.04, 8.14], [-7.15, 4.5, 8.14], [-6.69, 2.76, 8.24], [-7.68, 6.22, 8.24], [-8.67, 4.08, 9.0], [-5.72, 0.62, 9.0], [-8.19, 1.33, 9.61], [-6.2, 4.8, 9.6], [-4.77, 4.33, 10.57], [-4.82, 0.87, 10.57], [-9.09, 6.07, 10.59], [-5.3, 2.61, 10.59], [-6.27, 0.45, 11.54], [-8.12, 3.91, 11.54], [-5.73, 4.59, 12.08], [-8.66, 1.13, 12.09], [-7.19, 0.71, 13.06], [-7.19, 4.18, 13.06], [-6.71, 2.44, 13.06], [-7.68, 5.91, 13.06], [-8.63, 3.77, 14.06], [-5.75, 0.31, 14.06], [-8.15, 0.98, 14.56], [-6.24, 4.44, 14.56], [-4.8, 4.03, 15.56], [-4.8, 0.57, 15.56], [-9.11, 5.76, 15.56], [-5.28, 2.3, 15.56], [-6.24, 0.16, 16.55], [-8.15, 3.63, 16.55], [-5.75, 4.3, 17.06], [-8.63, 0.83, 17.06], [-7.19, 0.43, 18.05], [-7.19, 3.89, 18.05], [-6.71, 2.16, 18.05], [-7.68, 5.62, 18.05], [-8.63, 3.48, 19.05], [-5.75, 0.02, 19.05], [-8.15, 0.69, 19.55], [-6.24, 4.15, 19.55], [-4.8, 3.75, 20.55], [-4.8, 0.29, 20.55], [-9.11, 5.48, 20.55], [-5.28, 2.02, 20.55], [-6.25, 6.76, 21.52], [-8.12, 3.36, 21.56], [-5.7, 4.03, 22.1], [-8.63, 0.54, 22.07], [-7.15, 0.14, 23.01], [-7.14, 3.6, 23.05], [-6.65, 1.87, 23.03], [-7.66, 5.32, 23.12], [-8.62, 3.15, 24.0], [-5.73, 6.65, 24.04], [-8.09, 0.47, 24.52], [-6.24, 3.8, 24.66], [-4.69, 3.37, 25.46], [-9.52, 0.06, 25.39], [-9.3, 5.2, 25.51], [-5.35, 1.71, 25.67], [-6.27, 6.28, 26.55], [-8.71, 3.11, 26.73], [-8.08, 5.36, 41.34], [-0.17, 2.98, 41.35], [-8.92, 0.71, 40.03], [-7.33, 3.02, 40.0], [-0.13, 3.02, 38.49], [-8.14, 5.32, 38.49], [-7.33, 3.02, 37.07], [-8.93, 0.71, 37.09], [-8.13, 5.33, 35.64], [-0.14, 3.02, 35.64], [-8.93, 0.71, 34.2], [-7.33, 3.02, 34.2], [-0.15, 3.03, 32.79], [-8.12, 5.32, 32.78], [-7.33, 3.0, 31.37], [-8.93, 0.72, 31.41], [-8.14, 5.36, 29.87], [-0.13, 3.0, 29.88], [-8.88, 0.76, 28.87], [-7.21, 3.07, 28.69], [-1.69, 0.75, 41.34], [-3.37, 5.29, 41.35], [-2.53, 3.02, 40.03], [-0.93, 5.33, 40.0], [-3.32, 5.33, 38.49], [-1.74, 0.7, 38.49], [-0.94, 5.33, 37.07], [-2.53, 3.02, 37.09], [-1.73, 0.71, 35.64], [-3.33, 5.33, 35.64], [-2.53, 3.02, 34.2], [-0.94, 5.33, 34.2], [-3.34, 5.33, 32.75], [-1.75, 0.71, 32.76], [-0.95, 5.36, 31.36], [-2.53, 3.03, 31.33], [-1.79, 0.74, 29.77], [-3.42, 5.34, 29.8], [-2.5, 3.03, 28.58], [-1.0, 5.25, 28.63], [-4.89, 3.06, 41.34], [-6.57, 0.68, 41.35], [-5.73, 5.33, 40.03], [-4.13, 0.71, 40.0], [-6.52, 0.72, 38.49], [-4.94, 3.01, 38.49], [-4.13, 0.71, 37.07], [-5.73, 5.33, 37.09], [-4.93, 3.02, 35.64], [-6.53, 0.71, 35.64], [-5.73, 5.33, 34.2], [-4.13, 0.71, 34.2], [-6.51, 0.7, 32.77], [-4.93, 3.02, 32.76], [-4.11, 0.7, 31.33], [-5.74, 5.29, 31.32], [-4.81, 2.94, 29.79], [-6.43, 0.68, 29.85], [-5.78, 5.36, 28.56], [-4.11, 0.58, 28.27]], "relaxed_positions_A": [[-1.68, 4.71, 6.65], [-3.16, 1.26, 6.68], [-2.44, 1.04, 8.14], [-2.36, 4.5, 8.14], [-1.9, 2.76, 8.24], [-2.89, 6.22, 8.24], [-3.87, 4.08, 9.0], [-0.92, 0.62, 9.0], [-3.39, 1.33, 9.61], [-1.4, 4.8, 9.6], [-9.57, 4.33, 10.57], [-0.02, 0.87, 10.57], [-4.29, 6.07, 10.59], [-0.5, 2.61, 10.59], [-1.47, 0.45, 11.54], [-3.32, 3.91, 11.54], [-0.93, 4.59, 12.08], [-3.86, 1.13, 12.09], [-2.4, 0.71, 13.06], [-2.4, 4.18, 13.06], [-1.91, 2.44, 13.06], [-2.88, 5.91, 13.06], [-3.84, 3.77, 14.06], [-0.96, 0.31, 14.06], [-3.35, 0.98, 14.56], [-1.44, 4.44, 14.56], [0.0, 4.03, 15.56], [0.0, 0.57, 15.56], [-4.31, 5.76, 15.56], [-0.48, 2.3, 15.56], [-1.44, 0.16, 16.55], [-3.35, 3.63, 16.55], [-0.96, 4.3, 17.06], [-3.84, 0.83, 17.06], [-2.4, 0.43, 18.05], [-2.4, 3.89, 18.05], [-1.91, 2.16, 18.05], [-2.88, 5.62, 18.05], [-3.84, 3.48, 19.05], [-0.96, 0.02, 19.05], [-3.35, 0.69, 19.55], [-1.44, 4.15, 19.55], [0.0, 3.75, 20.55], [0.0, 0.29, 20.55], [-4.31, 5.48, 20.55], [-0.48, 2.02, 20.55], [-1.44, 6.82, 21.6], [-3.33, 3.33, 21.5], [-0.95, 4.0, 22.07], [-3.88, 0.56, 22.07], [-2.48, 0.14, 23.11], [-2.41, 3.59, 23.01], [-1.94, 1.86, 23.05], [-2.92, 5.32, 23.04], [-3.88, 3.13, 23.93], [-1.05, 6.64, 24.11], [-3.42, 0.36, 24.65], [-1.53, 3.85, 24.57], [-0.01, 3.43, 25.4], [-4.95, 6.86, 25.71], [-4.36, 5.12, 25.57], [-0.66, 1.73, 25.43], [-8.98, 0.28, 26.98], [-3.44, 3.05, 26.55], [-6.47, 4.71, 6.65], [-7.95, 1.26, 6.68], [-7.24, 1.04, 8.14], [-7.15, 4.5, 8.14], [-6.69, 2.76, 8.24], [-7.68, 6.22, 8.24], [-8.67, 4.08, 9.0], [-5.72, 0.62, 9.0], [-8.19, 1.33, 9.61], [-6.2, 4.8, 9.6], [-4.77, 4.33, 10.57], [-4.82, 0.87, 10.57], [-9.09, 6.07, 10.59], [-5.3, 2.61, 10.59], [-6.27, 0.45, 11.54], [-8.12, 3.91, 11.54], [-5.73, 4.59, 12.08], [-8.66, 1.13, 12.09], [-7.19, 0.71, 13.06], [-7.19, 4.18, 13.06], [-6.71, 2.44, 13.06], [-7.68, 5.91, 13.06], [-8.63, 3.77, 14.06], [-5.75, 0.31, 14.06], [-8.15, 0.98, 14.56], [-6.24, 4.44, 14.56], [-4.8, 4.03, 15.56], [-4.8, 0.57, 15.56], [-9.11, 5.76, 15.56], [-5.28, 2.3, 15.56], [-6.24, 0.16, 16.55], [-8.15, 3.63, 16.55], [-5.75, 4.3, 17.06], [-8.63, 0.83, 17.06], [-7.19, 0.43, 18.05], [-7.19, 3.89, 18.05], [-6.71, 2.16, 18.05], [-7.68, 5.62, 18.05], [-8.63, 3.48, 19.05], [-5.75, 0.02, 19.05], [-8.15, 0.69, 19.55], [-6.24, 4.15, 19.55], [-4.8, 3.75, 20.55], [-4.8, 0.29, 20.55], [-9.11, 5.48, 20.55], [-5.28, 2.02, 20.55], [-6.24, 6.78, 21.51], [-8.12, 3.37, 21.53], [-5.72, 4.03, 22.07], [-8.61, 0.54, 22.04], [-7.14, 0.14, 23.02], [-7.16, 3.61, 23.05], [-6.68, 1.89, 23.0], [-7.66, 5.34, 23.08], [-8.67, 3.19, 23.94], [-5.73, 6.68, 24.03], [-8.13, 0.47, 24.48], [-6.25, 3.82, 24.6], [-4.71, 3.37, 25.46], [-9.52, 0.07, 25.42], [-9.34, 5.21, 25.55], [-5.39, 1.73, 25.62], [-6.39, 6.28, 26.47], [-8.44, 3.07, 26.54], [-8.05, 5.32, 41.29], [-0.14, 2.94, 41.29], [-8.89, 0.67, 39.98], [-7.29, 2.97, 39.95], [-0.09, 2.98, 38.44], [-8.1, 5.27, 38.44], [-7.3, 2.97, 37.02], [-8.89, 0.66, 37.04], [-8.09, 5.28, 35.59], [-0.1, 2.98, 35.59], [-8.89, 0.67, 34.15], [-7.3, 2.98, 34.15], [-0.12, 2.99, 32.73], [-8.08, 5.28, 32.72], [-7.31, 2.96, 31.34], [-8.89, 0.69, 31.39], [-8.13, 5.33, 29.84], [-0.12, 2.98, 29.83], [-8.84, 0.74, 28.87], [-7.19, 3.04, 28.69], [-1.66, 0.7, 41.29], [-3.34, 5.25, 41.29], [-2.5, 2.98, 39.98], [-0.9, 5.28, 39.95], [-3.29, 5.29, 38.44], [-1.71, 0.66, 38.44], [-0.9, 5.28, 37.02], [-2.5, 2.97, 37.04], [-1.7, 0.67, 35.59], [-3.3, 5.28, 35.59], [-2.5, 2.98, 34.15], [-0.9, 5.28, 34.15], [-3.3, 5.28, 32.69], [-1.73, 0.67, 32.7], [-0.92, 5.33, 31.32], [-2.51, 2.99, 31.3], [-1.77, 0.7, 29.75], [-3.39, 5.28, 29.77], [-2.44, 2.98, 28.53], [-0.98, 5.23, 28.58], [-4.85, 3.01, 41.29], [-6.53, 0.63, 41.29], [-5.69, 5.28, 39.98], [-4.1, 0.66, 39.95], [-6.49, 0.67, 38.44], [-4.91, 2.97, 38.44], [-4.1, 0.67, 37.02], [-5.7, 5.28, 37.04], [-4.9, 2.98, 35.59], [-6.5, 0.67, 35.59], [-5.7, 5.28, 34.15], [-4.1, 0.67, 34.15], [-6.46, 0.65, 32.7], [-4.91, 2.98, 32.7], [-4.08, 0.66, 31.3], [-5.7, 5.24, 31.28], [-4.75, 2.88, 29.71], [-6.38, 0.64, 29.81], [-5.76, 5.31, 28.54], [-4.07, 0.5, 28.18]], "largest_force_eV_per_A": 0.079}, "notes_on_the_results": {"warnings": ["The joined cell has rearranged, moving an atom of F in AlF₃ by 2.2 Å, and another search could end elsewhere."]}, "run_times": ["structure search with the learned potential PET-MAD and D3 (188 atoms): 1,848 s on 16 vCPUs (AMD EPYC).", "r²SCAN+rVV10 potentials and edges of a bulk crystal in our DFT code (8 atoms): 9 s on 16 vCPUs (AMD EPYC).", "HSE06 band edges of a bulk crystal in our DFT code (8 atoms): 10 s on 16 vCPUs (Intel Xeon).", "r²SCAN+rVV10 relaxation of a slab in our DFT code, 7 runs (60 to 188 atoms): 58 to 678 s each on 16 vCPUs (AMD EPYC).", "r²SCAN+rVV10 single point of a slab in our DFT code, 3 runs (188 atoms): 232 to 372 s each on 60 vCPUs (AMD EPYC, Intel Xeon).", "r²SCAN+rVV10 single point of a slab in our DFT code, 4 runs (60 to 128 atoms): 109 to 275 s each on 16 vCPUs (AMD EPYC, Intel Xeon)."]}